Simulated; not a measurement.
{"formula": "YBiSiO5", "space_group": "Pbca", "property": "orbital make-up of the electronic states", "method": {"name": "r²SCAN, with Löwdin's projections of the states", "program": "our DFT code", "known_error": "In our tests on 61 crystals, our DFT code and VASP agreed within 0.05 eV on a centre and 1 point on a share nine times in ten, but another choice of orbitals often changes a share by 10 to 60% of itself, and typically moves a centre by 0.1 eV, or by 0.3 for an early metal's d and 0.7 for a metal's p."}, "notes": ["Our DFT code projects the states on free atoms' orbitals, made orthogonal by Löwdin's method, and our own script averages over energy, so counts and shares are approximate.", "A shell's centre is the mean energy of the middle 80% of its filled states, over all its element's atoms, and its marks are the means around their 10% and 90% points. Its count includes its share of the bonds, so a formally empty shell has one too.", "What a shell has below the lowest energy that is counted, as in the 2s bands of N, O and F, is left out, so its count can be short.", "Energies are from the valence-band top, and states are counted down to −12 eV, or −17 for Bi 6s. A shell may have gaps between its marks, so its centre is a mean and needn't be a level. Weight in a distant band can pull a mark far out, and the centre too.", "The shares of the highest filled and the lowest empty state are means over any states that are degenerate with them. Those within 0.3 eV can differ, since a flatter band nearby can outweigh that state.", "The rest of the states lies in shells that aren't named, such as most elements' outer s, or in no orbital, as between the atoms. Most metals' empty p shells aren't projected on, so their neighbours' counts and shares take in part of that weight.", "The d shell of Y is wide enough to take in part of the neighbours' states, so its weight in the filled states can be too high.", "These states are calculated without spin–orbit coupling, which would split Bi 6p.", "The remaining notes are on the crystal's structure and ground state.", "With spin–orbit coupling a gap in r²SCAN is usually too narrow, so it needn't be nearer the real one than the gap without."], "caution": "The crystal's structure or ground state is in some doubt; see the notes after the results.", "values": {"filled_shells": {"Y 4d": {"electrons_per_atom": 1.1, "centre_eV": -2.75, "lower_mark_eV": -4.9, "upper_mark_eV": -1.0}, "Bi 6s": {"electrons_per_atom": 1.7, "centre_eV": -7.65, "lower_mark_eV": -9.4, "upper_mark_eV": -0.5}, "Bi 6p": {"electrons_per_atom": 1.3, "centre_eV": -3.21, "lower_mark_eV": -5.2, "upper_mark_eV": -0.7}, "Si 3p": {"electrons_per_atom": 0.9, "centre_eV": -3.83, "lower_mark_eV": -4.8, "upper_mark_eV": -2.0}, "O 2p": {"electrons_per_atom": 5.1, "centre_eV": -2.22, "lower_mark_eV": -4.9, "upper_mark_eV": -0.4}}, "shares_within_0.3_eV_of_the_valence_band_top_percent": {"O 2p": 83, "Bi 6s": 9, "Bi 6p": 5, "Y 4d": 1, "the rest": 2}, "shares_within_0.3_eV_of_the_conduction_band_bottom_percent": {"Bi 6p": 56, "O 2p": 15, "Y 4d": 8, "Si 3p": 1, "Bi 6s": 1, "the rest": 18}, "shares_of_the_highest_filled_state_percent": {"O 2p": 82, "Bi 6s": 10, "Bi 6p": 4, "Y 4d": 1, "Si 3p": 1, "the rest": 2}, "shares_of_the_lowest_empty_state_percent": {"Bi 6p": 53, "O 2p": 14, "Y 4d": 12, "Si 3p": 2, "Bi 6s": 1, "the rest": 18}}, "structure": {"cell": {"a": 5.253, "b": 14.892, "c": 10.925}, "sites": [["Y", "8c", 0.0097, 0.0505, 0.1411], ["Bi", "8c", 0.0426, 0.7399, 0.1455], ["Si", "8c", 0.009, 0.0986, 0.5942], ["O", "8c", 0.0538, 0.1949, 0.6667], ["O", "8c", 0.1226, 0.5246, 0.817], ["O", "8c", 0.1806, 0.6229, 0.0208], ["O", "8c", 0.2092, 0.5685, 0.5436], ["O", "8c", 0.247, 0.1513, 0.2631]], "relaxed_in": "r²SCAN", "starting_structure": "a guess, made by putting other elements into another crystal's structure, and relaxing or resizing it with learned potentials"}, "ground_state": {"method": "r²SCAN", "program": "our DFT code", "energy_above_hull_meV_per_atom": 0, "magnetic_order": "none"}, "notes_on_the_results": {"notes": ["The remaining notes are on the crystal's structure and ground state.", "The ground state's band edges weren't searched for again with spin–orbit coupling, so its gap with that may be too wide.", "Without spin–orbit coupling, a wide gap in r²SCAN of an oxide of Bi is typically within about 10% of the measured edge of absorption."]}, "run_times": {"this_property": ["Our DFT code, r²SCAN single point with density of states (64 atoms, 45 k-points, 220-point k-mesh for the density of states): 2.0 min on 16 vCPUs (AMD EPYC)."]}}